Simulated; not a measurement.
{"series": "Clusters of 4 atoms on monolayer WS₂", "what_changes": "the metal", "about": "These values are gathered from the members' own records, and the series may have further members that aren't given here. A pair of members is compared in the methods that have both. The methods disagree on it if two put it in opposite orders, each by more than any stated margin, and it's otherwise too close to tell if one is within that margin. Signs are counted likewise. A percentage is null where the mean size is within the margin. Agreement between methods doesn't show that they're right.", "quantities": [{"quantity": "heaped less flat, for the whole cluster (positive if flat is lower), in eV", "methods_and_checks": ["Slab DFT in our DFT code, on the lowest flat and heaped clusters that a search with learned potentials and DFT found. Each semilocal method relaxed those, and any hybrid's or VASP's values are single points. A positive binding is a gain. One that breaks or much stretches a bond of the slab counts as reacted, and is used only where no other was found, or where most clusters react. A cluster is heaped if an atom sits on top of others, or stands over 1.2 Å above one and clearly further from the slab, so an upright one counts. Any other is called flat, and can be tilted, puckered or even three-dimensional. Either may be a saddle. This method missed our own marks against measurements. In r²SCAN+rVV10, dimers' binding on metals had a median error of 47% (0.09 eV; always guessing the measured median gives 34%), too strong in 6 of 14, with the right sign in 10 of 11 changes over 0.1 eV. Lone atoms' binding, nearly all on metals, had a median error of 26% (0.53 eV; always guessing the measured median gives 15%), too strong in 21 of 26, with the right sign in 48 of 62 changes over 0.1 eV. Whether the flat cluster of six is the lower gave the observed wetting in 50 of 59 pairs, and wrongly said 'wets' in 9 and 'does not wet' in 0, while guessing that metals alone are wetted gets 50. No nitride, silica or passivated face was among these. The search can miss a form's lowest cluster, and the slab, its mesh or a sheet's cell can be too small. A search of twice the effort from another seed, on 25 random pairs whose surface mostly stays intact, ended over 0.1 eV lower for 8 of 129 structures and as much higher for 1 (by at most 1.2 eV, or 11% of that one's binding against free atoms). It found 6 forms that the first hadn't, and missed 3. With a denser mesh (and a metal one layer thicker) or a wider sheet, the binding per atom of 12 clusters of four against free atoms moved by at most 0.09 eV (2%). Heaped less flat moved by at most 0.11 eV (10% of its mean size), but for one case whose new search missed the lowest heap, by 2.0 eV."], "members": [{"member": "Ag", "r²SCAN+rVV10": -0.14, "PBEsol": -0.18, "HSE06+D3(BJ)": -0.07}, {"member": "Al", "note": "Its own record lists doubts.", "r²SCAN+rVV10": 0.6, "PBEsol": 0.66, "rev-vdW-DF2": 0.68, "HSE06+D3(BJ)": 0.73, "r²SCAN+rVV10 in VASP": 0.6}, {"member": "Bi", "note": "Its own record lists doubts.", "PBEsol": -1.9, "rev-vdW-DF2": -1.68, "HSE06+D3(BJ)": -1.5, "r²SCAN+rVV10 in VASP": -1.56}, {"member": "Co", "note": "Its own record lists doubts.", "r²SCAN+rVV10": -0.7, "PBEsol": -0.31, "rev-vdW-DF2": -0.6, "HSE06+D3(BJ)": -0.87}, {"member": "Cu", "note": "Its own record lists doubts.", "r²SCAN+rVV10": 0.08, "PBEsol": 0.07, "rev-vdW-DF2": 0.0, "HSE06+D3(BJ)": 0.04}, {"member": "Fe", "note": "Its flat form's atoms differ in height by 1.2 Å, so that form isn't a level layer. Its own record lists doubts.", "r²SCAN+rVV10": -0.59, "PBEsol": -0.97, "rev-vdW-DF2": -0.75, "HSE06+D3(BJ)": -0.14}, {"member": "Ir", "note": "Its own record lists doubts.", "r²SCAN+rVV10": -0.53, "PBEsol": -1.13, "rev-vdW-DF2": -0.86, "HSE06+D3(BJ)": -0.67}, {"member": "Mn", "note": "In PBEsol and rev-vdW-DF2 its lone adatom is another, from a wider search. Its own record lists doubts.", "r²SCAN+rVV10": -0.3, "PBEsol": -0.03, "rev-vdW-DF2": -0.61, "HSE06+D3(BJ)": -0.02}, {"member": "Mo", "note": "Its flat form's atoms differ in height by 0.9 Å, so that form isn't a level layer. In rev-vdW-DF2 its lone adatom is another, from a wider search. Its own record lists doubts.", "r²SCAN+rVV10": -0.62, "PBEsol": -0.71, "rev-vdW-DF2": -0.56, "HSE06+D3(BJ)": -0.19}, {"member": "Nb", "note": "Its own record lists doubts.", "r²SCAN+rVV10": -0.8, "PBEsol": -0.89, "rev-vdW-DF2": -0.66, "HSE06+D3(BJ)": -0.91, "r²SCAN+rVV10 in VASP": -0.77}, {"member": "Ni", "note": "Its own record lists doubts.", "r²SCAN+rVV10": 0.29, "PBEsol": 0.52, "rev-vdW-DF2": 0.24, "HSE06+D3(BJ)": -0.13}, {"member": "Pt", "note": "Its own record lists doubts.", "r²SCAN+rVV10": -1.58, "rev-vdW-DF2": -1.45, "HSE06+D3(BJ)": -1.5}, {"member": "Re", "note": "A reacted structure lies 0.6 eV lower in r²SCAN+rVV10. In PBEsol and rev-vdW-DF2 a structure is from another search. Its own record lists doubts.", "r²SCAN+rVV10": -1.18, "PBEsol": -1.76, "rev-vdW-DF2": -1.09, "HSE06+D3(BJ)": -1.0}, {"member": "Rh", "r²SCAN+rVV10": -0.7, "PBEsol": -0.21, "rev-vdW-DF2": -0.5, "HSE06+D3(BJ)": -0.49}, {"member": "Ru", "note": "Its own record lists doubts.", "r²SCAN+rVV10": -0.99, "PBEsol": -1.1, "rev-vdW-DF2": -0.94, "HSE06+D3(BJ)": -0.77}, {"member": "Sb", "note": "Its flat form's atoms differ in height by 1.0 Å, so that form isn't a level layer. Its own record lists doubts.", "r²SCAN+rVV10": -1.67, "PBEsol": -1.93, "rev-vdW-DF2": -1.72, "HSE06+D3(BJ)": -1.62}, {"member": "Sn", "note": "Its flat form's atoms differ in height by 0.9 Å, so that form isn't a level layer. Its own record lists doubts.", "r²SCAN+rVV10": 0.4, "PBEsol": 0.02, "HSE06+D3(BJ)": 0.68}, {"member": "Ta", "note": "A reacted structure lies 4.2 eV lower in r²SCAN+rVV10. Its own record lists doubts.", "r²SCAN+rVV10": -1.61, "PBEsol": -1.58, "rev-vdW-DF2": -1.3, "HSE06+D3(BJ)": -1.78}, {"member": "Ti", "note": "Its own record lists doubts.", "r²SCAN+rVV10": 0.08, "PBEsol": 0.22, "rev-vdW-DF2": -0.06, "HSE06+D3(BJ)": 0.28}, {"member": "W", "note": "A reacted structure lies 2.8 eV lower in r²SCAN+rVV10. Its own record lists doubts.", "r²SCAN+rVV10": -1.13, "PBEsol": -1.49, "rev-vdW-DF2": -1.17, "HSE06+D3(BJ)": -1.0}, {"member": "Zn", "note": "Its own record lists doubts.", "r²SCAN+rVV10": -0.22, "PBEsol": -0.23, "rev-vdW-DF2": -0.1, "HSE06+D3(BJ)": 0.0}]}, {"quantity": "binding per atom, against lone adatoms, in eV", "methods_and_checks": ["Slab DFT in our DFT code, on the lowest flat and heaped clusters that a search with learned potentials and DFT found. Each semilocal method relaxed those, and any hybrid's or VASP's values are single points. A positive binding is a gain. One that breaks or much stretches a bond of the slab counts as reacted, and is used only where no other was found, or where most clusters react. A cluster is heaped if an atom sits on top of others, or stands over 1.2 Å above one and clearly further from the slab, so an upright one counts. Any other is called flat, and can be tilted, puckered or even three-dimensional. Either may be a saddle. This method missed our own marks against measurements. In r²SCAN+rVV10, dimers' binding on metals had a median error of 47% (0.09 eV; always guessing the measured median gives 34%), too strong in 6 of 14, with the right sign in 10 of 11 changes over 0.1 eV. Lone atoms' binding, nearly all on metals, had a median error of 26% (0.53 eV; always guessing the measured median gives 15%), too strong in 21 of 26, with the right sign in 48 of 62 changes over 0.1 eV. Whether the flat cluster of six is the lower gave the observed wetting in 50 of 59 pairs, and wrongly said 'wets' in 9 and 'does not wet' in 0, while guessing that metals alone are wetted gets 50. No nitride, silica or passivated face was among these. The search can miss a form's lowest cluster, and the slab, its mesh or a sheet's cell can be too small. A search of twice the effort from another seed, on 25 random pairs whose surface mostly stays intact, ended over 0.1 eV lower for 8 of 129 structures and as much higher for 1 (by at most 1.2 eV, or 11% of that one's binding against free atoms). It found 6 forms that the first hadn't, and missed 3. With a denser mesh (and a metal one layer thicker) or a wider sheet, the binding per atom of 12 clusters of four against free atoms moved by at most 0.09 eV (2%). Heaped less flat moved by at most 0.11 eV (10% of its mean size), but for one case whose new search missed the lowest heap, by 2.0 eV."], "members": [{"member": "Ag", "r²SCAN+rVV10": 0.95, "PBEsol": 0.96, "rev-vdW-DF2": 0.9, "HSE06+D3(BJ)": 0.87}, {"member": "Al", "note": "Its own record lists doubts.", "r²SCAN+rVV10": 0.96, "PBEsol": 0.88, "rev-vdW-DF2": 0.79, "HSE06+D3(BJ)": 0.92}, {"member": "Au", "r²SCAN+rVV10": 1.33, "PBEsol": 1.39, "rev-vdW-DF2": 1.26, "HSE06+D3(BJ)": 1.23}, {"member": "Bi", "note": "Its own record lists doubts.", "r²SCAN+rVV10": 1.85, "PBEsol": 2.25, "rev-vdW-DF2": 2.08, "HSE06+D3(BJ)": 1.88}, {"member": "Co", "note": "Its own record lists doubts.", "r²SCAN+rVV10": 0.62, "PBEsol": 0.61, "rev-vdW-DF2": 0.63, "HSE06+D3(BJ)": 0.61}, {"member": "Cu", "note": "Its own record lists doubts.", "r²SCAN+rVV10": 0.87, "PBEsol": 0.8, "rev-vdW-DF2": 0.9, "HSE06+D3(BJ)": 0.89}, {"member": "Fe", "note": "Its flat form's atoms differ in height by 1.2 Å, so that form isn't a level layer. Its own record lists doubts.", "r²SCAN+rVV10": 0.89, "PBEsol": 0.86, "rev-vdW-DF2": 0.91, "HSE06+D3(BJ)": 0.82}, {"member": "Ir", "note": "Its own record lists doubts.", "r²SCAN+rVV10": 1.46, "PBEsol": 1.39, "HSE06+D3(BJ)": 1.29}, {"member": "Mn", "note": "In PBEsol and rev-vdW-DF2 its lone adatom is another, from a wider search. Its own record lists doubts.", "r²SCAN+rVV10": 0.92, "PBEsol": 0.91, "rev-vdW-DF2": 0.96, "HSE06+D3(BJ)": 0.77}, {"member": "Mo", "note": "Its flat form's atoms differ in height by 0.9 Å, so that form isn't a level layer. In rev-vdW-DF2 its lone adatom is another, from a wider search. Its own record lists doubts.", "r²SCAN+rVV10": 1.96, "HSE06+D3(BJ)": 1.69}, {"member": "Nb", "note": "Its own record lists doubts.", "r²SCAN+rVV10": 1.97, "PBEsol": 2.33, "HSE06+D3(BJ)": 1.88}, {"member": "Ni", "note": "Its own record lists doubts.", "r²SCAN+rVV10": 0.13, "PBEsol": 0.13, "rev-vdW-DF2": 0.12, "HSE06+D3(BJ)": 0.12}, {"member": "Pt", "note": "Its own record lists doubts.", "r²SCAN+rVV10": 1.16, "PBEsol": 0.91, "rev-vdW-DF2": 1.07, "HSE06+D3(BJ)": 0.95}, {"member": "Re", "note": "A reacted structure lies 0.6 eV lower in r²SCAN+rVV10. In PBEsol and rev-vdW-DF2 a structure is from another search. Its own record lists doubts.", "r²SCAN+rVV10": 2.95, "PBEsol": 3.07, "rev-vdW-DF2": 3.05, "HSE06+D3(BJ)": 2.65}, {"member": "Rh", "r²SCAN+rVV10": 0.81, "PBEsol": 0.77, "rev-vdW-DF2": 0.79, "HSE06+D3(BJ)": 0.64}, {"member": "Ru", "note": "Its own record lists doubts.", "r²SCAN+rVV10": 1.19, "PBEsol": 1.37, "rev-vdW-DF2": 1.37, "HSE06+D3(BJ)": 0.79}, {"member": "Sb", "note": "Its flat form's atoms differ in height by 1.0 Å, so that form isn't a level layer. Its own record lists doubts.", "r²SCAN+rVV10": 2.17, "rev-vdW-DF2": 2.28, "HSE06+D3(BJ)": 2.12}, {"member": "Sn", "note": "Its flat form's atoms differ in height by 0.9 Å, so that form isn't a level layer. Its own record lists doubts.", "PBEsol": 1.6, "HSE06+D3(BJ)": 1.45}, {"member": "Ta", "note": "A reacted structure lies 4.2 eV lower in r²SCAN+rVV10. Its own record lists doubts.", "r²SCAN+rVV10": 2.75, "HSE06+D3(BJ)": 2.8}, {"member": "Ti", "note": "Its own record lists doubts.", "r²SCAN+rVV10": 1.24, "HSE06+D3(BJ)": 1.12}, {"member": "W", "note": "A reacted structure lies 2.8 eV lower in r²SCAN+rVV10. Its own record lists doubts.", "HSE06+D3(BJ)": 2.79}, {"member": "Zn", "note": "Its own record lists doubts.", "r²SCAN+rVV10": 0.33, "PBEsol": 0.35, "rev-vdW-DF2": 0.15, "HSE06+D3(BJ)": 0.07}]}, {"quantity": "energy per atom over the bulk metal, in eV", "methods_and_checks": ["Slab DFT in our DFT code, on the lowest flat and heaped clusters that a search with learned potentials and DFT found. Each semilocal method relaxed those, and any hybrid's or VASP's values are single points. A positive binding is a gain. One that breaks or much stretches a bond of the slab counts as reacted, and is used only where no other was found, or where most clusters react. A cluster is heaped if an atom sits on top of others, or stands over 1.2 Å above one and clearly further from the slab, so an upright one counts. Any other is called flat, and can be tilted, puckered or even three-dimensional. Either may be a saddle. This method missed our own marks against measurements. In r²SCAN+rVV10, dimers' binding on metals had a median error of 47% (0.09 eV; always guessing the measured median gives 34%), too strong in 6 of 14, with the right sign in 10 of 11 changes over 0.1 eV. Lone atoms' binding, nearly all on metals, had a median error of 26% (0.53 eV; always guessing the measured median gives 15%), too strong in 21 of 26, with the right sign in 48 of 62 changes over 0.1 eV. Whether the flat cluster of six is the lower gave the observed wetting in 50 of 59 pairs, and wrongly said 'wets' in 9 and 'does not wet' in 0, while guessing that metals alone are wetted gets 50. No nitride, silica or passivated face was among these. The search can miss a form's lowest cluster, and the slab, its mesh or a sheet's cell can be too small. A search of twice the effort from another seed, on 25 random pairs whose surface mostly stays intact, ended over 0.1 eV lower for 8 of 129 structures and as much higher for 1 (by at most 1.2 eV, or 11% of that one's binding against free atoms). It found 6 forms that the first hadn't, and missed 3. With a denser mesh (and a metal one layer thicker) or a wider sheet, the binding per atom of 12 clusters of four against free atoms moved by at most 0.09 eV (2%). Heaped less flat moved by at most 0.11 eV (10% of its mean size), but for one case whose new search missed the lowest heap, by 2.0 eV."], "members": [{"member": "Ag", "r²SCAN+rVV10": 1.52, "PBEsol": 1.45, "rev-vdW-DF2": 1.29}, {"member": "Al", "note": "Its own record lists doubts.", "r²SCAN+rVV10": 1.68, "PBEsol": 1.61, "rev-vdW-DF2": 1.37}, {"member": "Au", "r²SCAN+rVV10": 1.53, "PBEsol": 1.43, "rev-vdW-DF2": 1.29}, {"member": "Co", "note": "Its own record lists doubts.", "r²SCAN+rVV10": 2.13, "PBEsol": 2.04, "rev-vdW-DF2": 2.03}, {"member": "Cu", "note": "Its own record lists doubts.", "r²SCAN+rVV10": 1.82, "PBEsol": 1.76, "rev-vdW-DF2": 1.58}, {"member": "Fe", "note": "Its flat form's atoms differ in height by 1.2 Å, so that form isn't a level layer. Its own record lists doubts.", "r²SCAN+rVV10": 2.35, "PBEsol": 2.23, "rev-vdW-DF2": 2.17}, {"member": "Ir", "note": "Its own record lists doubts.", "r²SCAN+rVV10": 3.32, "PBEsol": 3.24, "rev-vdW-DF2": 3.15}, {"member": "Mo", "note": "Its flat form's atoms differ in height by 0.9 Å, so that form isn't a level layer. In rev-vdW-DF2 its lone adatom is another, from a wider search. Its own record lists doubts.", "r²SCAN+rVV10": 3.22, "PBEsol": 3.13, "rev-vdW-DF2": 3.07}, {"member": "Nb", "note": "Its own record lists doubts.", "r²SCAN+rVV10": 2.74, "PBEsol": 2.69, "rev-vdW-DF2": 2.66}, {"member": "Ni", "note": "Its own record lists doubts.", "r²SCAN+rVV10": 1.73, "PBEsol": 1.52, "rev-vdW-DF2": 1.59}, {"member": "Pt", "note": "Its own record lists doubts.", "r²SCAN+rVV10": 2.17, "PBEsol": 2.17, "rev-vdW-DF2": 2.04}, {"member": "Re", "note": "A reacted structure lies 0.6 eV lower in r²SCAN+rVV10. In PBEsol and rev-vdW-DF2 a structure is from another search. Its own record lists doubts.", "r²SCAN+rVV10": 3.86, "PBEsol": 3.7, "rev-vdW-DF2": 3.67}, {"member": "Rh", "r²SCAN+rVV10": 2.31, "PBEsol": 2.34, "rev-vdW-DF2": 2.33}, {"member": "Ru", "note": "Its own record lists doubts.", "PBEsol": 2.94, "rev-vdW-DF2": 2.92}, {"member": "Ta", "note": "A reacted structure lies 4.2 eV lower in r²SCAN+rVV10. Its own record lists doubts.", "r²SCAN+rVV10": 3.21, "PBEsol": 3.09, "rev-vdW-DF2": 3.04}, {"member": "Ti", "note": "Its own record lists doubts.", "r²SCAN+rVV10": 1.78, "PBEsol": 1.74, "rev-vdW-DF2": 1.75}, {"member": "W", "note": "A reacted structure lies 2.8 eV lower in r²SCAN+rVV10. Its own record lists doubts.", "r²SCAN+rVV10": 3.96, "PBEsol": 3.75, "rev-vdW-DF2": 3.63}, {"member": "Zn", "note": "Its own record lists doubts.", "r²SCAN+rVV10": 1.19, "PBEsol": 1.12, "rev-vdW-DF2": 0.81}]}]}